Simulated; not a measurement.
{"material": "I4/mmm Pt₂Si(112) on P4/nmm WO₃(001)", "family": "metals on semiconductors and insulators", "design": {"substrate": "WO3", "film": "Pt2Si", "fit": 1}, "method": "One abrupt interface between two stoichiometric slabs in vacuum, at 0 K, with the film strained to the substrate. Indices are on the axes of each space group's standard setting. Each crystal was relaxed beforehand in r²SCAN+rVV10 in VASP. The learned potential PET-MAD ranked its faces and endings, and with D3 chose the arrangement, and but for magnetic metals and some other magnets set the film's thinning and inner displacements and each slab's far face, which DFT holds as they are. r²SCAN+rVV10 in our DFT code (PAW, 480 eV, dipole correction) relaxed up to 6 Å on each side of the interface, and the same atoms of each slab alone, for up to three pairs of endings. The values are those of the pair with the highest work of separation less the cost of its two cuts, which is the potential's less what the bare slabs gain in DFT. Band edges are those of the unstrained bulk crystals in HSE06, plus any spin–orbit shift from r²SCAN in VASP, lined up by the atoms' potentials in each slab's middle, and followed to the interface along any field there.", "check_against_measurements": {"summary": "The barriers were compared with published measurements on 249 pairs, whatever face was measured and with a pair's two barriers related by its measured gap, and were 0.45 eV off for electrons and 0.53 for holes (root mean square), with the largest misses on wide gaps. Their differences between two substrates under one metal beat predicting none, though for electrons only narrowly without the gaps of over 5 eV, but those between two metals on one substrate didn't: they were 0.44 eV off against 0.38, though 70% of those measured at 0.2 eV or more had the right sign. The works were compared with those of 62 pairs, mostly from liquid drops on ceramics or glass and then raised by 28% (the median by which the solid metals' calculated surface energies exceed their liquids' measured surface tensions), and were 0.76 J/m² too high on average, most of all on nitrides, SiC and diamond, and their differences were worse than predicting none (1.04 against 0.54 J/m²). The dipole is unchecked. Where two metals' barriers were calculated to differ by 0.65 eV or more, the measured difference was typically a third of that, so a ranking of metals is the calculation's, and may not hold in real contacts. The 25 electron barriers that were calculated at 0.6 eV or less, with 1.5 eV or more for holes, were 0.5 eV too low on average. About a fifth of the library was added after this comparison: most of its magnets, ordered alloys and semimetals, every crystal of over 24 atoms, and those with Pr, Nd or a noble gas. Eleven electron barriers with those metals, seven of them Cr's, were then 0.77 eV off, or 0.43 without Cr on BN, which was 2.2 eV too low. Three more were stopped unfinished.", "properties": {"electron barrier": {"bar": "missed, with an error in a change of substrate of 0.63 eV, against a bar of 0.40 and 1.31 for predicting no change", "least_change_taken_as_resolved": "0.65 eV"}, "hole barrier": {"bar": "missed, with an error in a change of substrate of 0.80 eV, against a bar of 0.40 and 1.71 for predicting no change", "least_change_taken_as_resolved": "0.8 eV"}}, "failed": {"a barrier's change between two metals on one substrate": "an error of 0.44 eV, against a bar of 0.40 and 0.38 for predicting no change", "work of separation": "an error in a change of 1.04 J/m², against a bar of 0.45 and 0.54 for predicting no change"}}, "known_limit": "Against measurements of liquid metals on crystals with a gap, this method's works of separation did worse than predicting no change. They are those of ideal, clean faces, and can be many times the measured ones, above all on diamond, SiC and nitrides.", "warnings": ["Nothing tests how far the two crystals would react in time, or whether this interface could be grown. Other faces, endings or oxygen contents can give very different values."], "caution": "Some of these results are doubtful; see the notes after them.", "substrate": {"formula": "WO3", "space_group": "P4/nmm", "lattice_lengths_A": [5.302, 5.302, 3.92], "face": "(001)", "cells_in_the_ending": 1, "outer_planes_before_relaxing": "O, WO₄ at 2.0 Å, W at 2.3 Å (the cut goes through a plane of O₂, and leaves it partly filled, with O)", "on_the_relaxed_bare_face": "each element's outermost atom lies at a depth of 0.0 Å for O and 1.7 Å for W", "hse06_gap_eV": 1.66, "r2scan_rvv10_gap_without_spin_orbit_coupling_eV": 0.94, "spin_orbit_coupling_included": true, "bare_ionisation_energy_eV": 8.54, "bare_electron_affinity_eV": 6.88}, "film": {"formula": "Pt2Si", "space_group": "I4/mmm", "lattice_lengths_A": [3.938, 3.938, 5.954], "face": "(112)", "cells_in_the_ending": 1, "outer_planes_before_relaxing": "Pt₂Si, Pt₂Si at 2.0 Å", "on_the_relaxed_bare_face": "each element's outermost atom lies at a depth of 0.0 Å for Si and 0.1 Å for Pt", "note": "The lattice lengths are the unstrained crystal's, and the bare levels the strained film's.", "bare_work_function_eV": 5.36}, "fit": "4 cells of Pt₂Si(112) on 3 of WO₃(001), with [1-10] along [100], in 84.3 Å² and 216 atoms; the film is strained by −2.4% and −4.8% in the plane and +3.3% along its normal", "values": {"electron_barrier_eV": -0.52, "hole_barrier_eV": 2.19, "work_of_separation_J_per_m2": 0.64, "shortest_distance_across_A": 1.68, "interface_dipole_eV": -1.0}, "standard_errors": {"electron_barrier_eV": 0.52, "hole_barrier_eV": 0.52, "interface_dipole_eV": 0.52}, "definitions": {"electron_barrier_eV": "The substrate's conduction edge less the Fermi level.", "hole_barrier_eV": "The Fermi level less the substrate's valence edge.", "work_of_separation_J_per_m2": "The energy to part the interface into two relaxed slabs, with the film still strained.", "shortest_distance_across_A": "The shortest distance between an atom of the substrate and one of the film.", "interface_dipole_eV": "How far joining raises the film's levels against the substrate's, from where a common vacuum level puts them.", "standard_errors": "Rough allowances for tied endings, a field in a slab, charge in r²SCAN's bands or a semimetal's gap on the k-mesh. They aren't statistical, and leave out the method's own error."}, "search": ["the learned potential PET-MAD, with D3's dispersion, relaxed 32 placings, and has a work of separation of 0.69 J/m² for this one", "WO₃ ends, before relaxing and in one cell of its face, in O, WO₄ at 2.0 Å, W at 2.3 Å (the cut goes through a plane of O₂, and leaves it partly filled, with O)", "Pt₂Si ends, before relaxing and in one cell of its face, in Pt₂Si, Pt₂Si at 2.0 Å"], "other_endings": [], "bonding": "shortest distance across 1.68 Å (Si–O, the film's atom first); contacts within 1.17 times their covalent radii and 0.7 Å of both atoms' shortest: Si–O 2.4 per nm² at 1.68–1.69 Å, Pt–O 1.2 per nm² at 2.10 Å", "structure": {"cell_A": [[5.302, 0.0, 0.0], [0.0, 15.907, 0.0], [0.0, 0.0, 50.4]], "symbols": "O W O O O O W O O W O O O O W O O W O O O O W O O W O O O O W O O W O O O O W O O W O O O O W O O W O O O O W O O W O O O O W O O W O O O O W O O W O O O O W O O W O O O O W O O W O O O O W O O W O O O O W O O W O O O O W O O W O O O O W O O W O O O O W O O W O O O O W O O W O O O O W O Pt Pt Si Pt Pt Si Pt Pt Si Pt Pt Si Pt Pt Si Pt Pt Si Pt Pt Si Pt Pt Si Pt Pt Si Pt Pt Si Pt Pt Si Pt Pt Si Pt Pt Si Pt Pt Si Pt Pt Si Pt Pt Si Pt Pt Si Pt Pt Si Pt Pt Si Pt Pt Si Pt Pt Si Pt Pt Si Pt Pt Si Pt Pt Si", "substrate_atoms": 144, "positions_from_the_learned_potential_A": [[5.3, 2.65, 7.16], [0.01, 2.65, 8.84], [3.95, 1.3, 9.12], [1.35, 1.3, 9.12], [1.35, 4.01, 9.11], [3.94, 4.0, 9.11], [2.66, 0.0, 9.53], [5.3, 2.66, 11.17], [2.65, 15.9, 11.25], [0.0, 2.65, 12.92], [3.98, 1.33, 13.18], [1.33, 1.33, 13.18], [1.33, 3.98, 13.18], [3.98, 3.98, 13.18], [2.65, 0.0, 13.43], [0.0, 2.65, 15.09], [2.65, 0.0, 15.19], [0.0, 2.65, 16.84], [3.98, 1.33, 17.1], [1.33, 1.33, 17.1], [1.33, 3.98, 17.1], [3.98, 3.98, 17.1], [2.65, 0.0, 17.35], [0.0, 2.65, 19.01], [2.65, 0.0, 19.11], [0.0, 2.65, 20.76], [3.98, 1.33, 21.02], [1.33, 1.33, 21.02], [1.33, 3.98, 21.02], [3.98, 3.98, 21.02], [2.65, 0.0, 21.27], [0.0, 2.65, 22.93], [2.65, 0.0, 23.03], [0.0, 2.65, 24.68], [3.98, 1.33, 24.94], [1.33, 1.33, 24.94], [1.33, 3.98, 24.94], [3.98, 3.98, 24.94], [2.65, 15.91, 25.16], [0.03, 2.75, 26.84], [2.61, 15.89, 26.95], [0.01, 2.67, 28.55], [3.99, 1.37, 28.78], [1.28, 1.37, 28.97], [1.32, 3.97, 28.96], [4.0, 3.96, 29.06], [2.66, 0.01, 29.04], [2.86, 0.09, 30.77], [5.3, 7.95, 7.16], [0.01, 7.96, 8.84], [3.95, 6.6, 9.12], [1.35, 6.6, 9.12], [1.35, 9.31, 9.11], [3.94, 9.3, 9.11], [2.66, 5.3, 9.53], [5.3, 7.96, 11.17], [2.65, 5.3, 11.25], [0.0, 7.95, 12.92], [3.98, 6.63, 13.18], [1.33, 6.63, 13.18], [1.33, 9.28, 13.18], [3.98, 9.28, 13.18], [2.65, 5.3, 13.43], [0.0, 7.95, 15.09], [2.65, 5.3, 15.19], [0.0, 7.95, 16.84], [3.98, 6.63, 17.1], [1.33, 6.63, 17.1], [1.33, 9.28, 17.1], [3.98, 9.28, 17.1], [2.65, 5.3, 17.35], [0.0, 7.95, 19.01], [2.65, 5.3, 19.11], [0.0, 7.95, 20.76], [3.98, 6.63, 21.02], [1.33, 6.63, 21.02], [1.33, 9.28, 21.02], [3.98, 9.28, 21.02], [2.65, 5.3, 21.27], [0.0, 7.95, 22.93], [2.65, 5.3, 23.03], [0.0, 7.95, 24.68], [3.98, 6.63, 24.94], [1.33, 6.63, 24.94], [1.33, 9.28, 24.94], [3.98, 9.28, 24.94], [2.65, 5.3, 25.12], [5.23, 7.91, 26.79], [2.69, 5.28, 26.99], [0.01, 7.95, 28.5], [4.01, 6.64, 28.96], [1.31, 6.66, 28.84], [1.29, 9.27, 28.76], [3.99, 9.25, 28.9], [2.67, 5.31, 28.95], [2.51, 5.48, 30.83], [5.3, 13.26, 7.16], [0.01, 13.26, 8.84], [3.95, 11.9, 9.12], [1.35, 11.9, 9.12], [1.35, 14.61, 9.11], [3.94, 14.6, 9.11], [2.66, 10.61, 9.53], [5.3, 13.26, 11.17], [2.65, 10.6, 11.25], [0.0, 13.26, 12.92], [3.98, 11.93, 13.18], [1.33, 11.93, 13.18], [1.33, 14.58, 13.18], [3.98, 14.58, 13.18], [2.65, 10.6, 13.43], [0.0, 13.26, 15.09], [2.65, 10.6, 15.19], [0.0, 13.26, 16.84], [3.98, 11.93, 17.1], [1.33, 11.93, 17.1], [1.33, 14.58, 17.1], [3.98, 14.58, 17.1], [2.65, 10.6, 17.35], [0.0, 13.26, 19.01], [2.65, 10.6, 19.11], [0.0, 13.26, 20.76], [3.98, 11.93, 21.02], [1.33, 11.93, 21.02], [1.33, 14.58, 21.02], [3.98, 14.58, 21.02], [2.65, 10.6, 21.27], [0.0, 13.26, 22.93], [2.65, 10.6, 23.03], [0.0, 13.26, 24.68], [3.98, 11.93, 24.94], [1.33, 11.93, 24.94], [1.33, 14.58, 24.94], [3.98, 14.58, 24.94], [2.65, 10.61, 25.1], [0.02, 13.22, 26.85], [2.69, 10.65, 26.97], [0.01, 13.26, 28.57], [4.02, 11.93, 29.05], [1.33, 11.96, 28.95], [1.28, 14.56, 29.02], [3.98, 14.54, 28.86], [2.67, 10.6, 28.91], [2.49, 10.33, 30.77], [2.95, 14.28, 43.16], [0.31, 14.28, 43.16], [4.28, 0.36, 43.24], [0.29, 0.3, 41.1], [2.96, 0.3, 41.1], [1.62, 14.21, 41.15], [2.94, 14.11, 39.02], [0.31, 14.11, 39.02], [4.28, 0.19, 39.04], [0.28, 0.07, 36.96], [2.95, 0.07, 36.97], [1.61, 13.98, 36.95], [2.91, 13.89, 34.92], [0.27, 13.84, 34.91], [4.26, 15.86, 34.85], [0.38, 15.79, 32.92], [3.03, 15.63, 32.8], [1.56, 13.73, 32.81], [2.95, 2.35, 43.16], [0.31, 2.35, 43.16], [4.28, 4.34, 43.24], [0.29, 4.27, 41.1], [2.96, 4.27, 41.1], [1.62, 2.28, 41.15], [2.94, 2.18, 39.02], [0.31, 2.17, 39.02], [4.28, 4.16, 39.04], [0.29, 4.06, 36.96], [2.96, 4.06, 36.94], [1.62, 2.07, 36.94], [2.93, 1.93, 34.89], [0.28, 1.96, 34.91], [4.28, 3.97, 34.86], [0.48, 4.01, 32.94], [3.13, 3.74, 32.82], [1.6, 1.91, 32.81], [2.95, 6.32, 43.16], [0.31, 6.32, 43.16], [4.28, 8.31, 43.24], [0.29, 8.25, 41.1], [2.96, 8.25, 41.1], [1.62, 6.26, 41.15], [2.94, 6.15, 39.02], [0.31, 6.15, 39.02], [4.28, 8.14, 39.04], [0.3, 8.01, 36.96], [2.98, 8.01, 36.9], [1.65, 6.04, 36.89], [2.91, 5.92, 34.72], [0.3, 5.96, 34.88], [4.28, 7.91, 34.79], [0.71, 7.89, 32.9], [3.37, 7.86, 32.65], [1.88, 5.9, 32.32], [2.95, 10.3, 43.16], [0.31, 10.3, 43.16], [4.28, 12.29, 43.24], [0.29, 12.23, 41.1], [2.96, 12.23, 41.1], [1.62, 10.23, 41.15], [2.94, 10.13, 39.02], [0.31, 10.13, 39.02], [4.28, 12.12, 39.04], [0.29, 11.97, 36.96], [2.96, 12.0, 36.96], [1.66, 9.99, 36.91], [2.89, 9.86, 34.75], [0.28, 9.86, 34.91], [4.26, 11.84, 34.89], [0.48, 11.66, 32.92], [3.15, 11.91, 32.85], [1.96, 9.83, 32.26]], "relaxed_positions_A": [[5.3, 2.65, 7.16], [0.01, 2.65, 8.84], [3.95, 1.3, 9.12], [1.35, 1.3, 9.12], [1.35, 4.01, 9.11], [3.94, 4.0, 9.11], [2.66, 0.0, 9.53], [5.3, 2.66, 11.17], [2.65, 15.9, 11.25], [0.0, 2.65, 12.92], [3.98, 1.33, 13.18], [1.33, 1.33, 13.18], [1.33, 3.98, 13.18], [3.98, 3.98, 13.18], [2.65, 0.0, 13.43], [0.0, 2.65, 15.09], [2.65, 0.0, 15.19], [0.0, 2.65, 16.84], [3.98, 1.33, 17.1], [1.33, 1.33, 17.1], [1.33, 3.98, 17.1], [3.98, 3.98, 17.1], [2.65, 0.0, 17.35], [0.0, 2.65, 19.01], [2.65, 0.0, 19.11], [0.0, 2.65, 20.76], [3.98, 1.33, 21.02], [1.33, 1.33, 21.02], [1.33, 3.98, 21.02], [3.98, 3.98, 21.02], [2.65, 0.0, 21.27], [0.0, 2.65, 22.93], [2.65, 0.0, 23.03], [0.0, 2.65, 24.68], [3.98, 1.33, 24.94], [1.33, 1.33, 24.94], [1.33, 3.98, 24.94], [3.98, 3.98, 24.94], [2.64, 15.91, 25.2], [0.04, 2.73, 26.86], [2.59, 15.9, 26.98], [-0.01, 2.65, 28.57], [3.97, 1.37, 28.8], [1.27, 1.36, 29.05], [1.33, 3.97, 28.98], [4.01, 3.98, 29.1], [2.64, 0.01, 29.1], [2.93, 0.04, 30.82], [5.3, 7.95, 7.16], [0.01, 7.96, 8.84], [3.95, 6.6, 9.12], [1.35, 6.6, 9.12], [1.35, 9.31, 9.11], [3.94, 9.3, 9.11], [2.66, 5.3, 9.53], [5.3, 7.96, 11.17], [2.65, 5.3, 11.25], [0.0, 7.95, 12.92], [3.98, 6.63, 13.18], [1.33, 6.63, 13.18], [1.33, 9.28, 13.18], [3.98, 9.28, 13.18], [2.65, 5.3, 13.43], [0.0, 7.95, 15.09], [2.65, 5.3, 15.19], [0.0, 7.95, 16.84], [3.98, 6.63, 17.1], [1.33, 6.63, 17.1], [1.33, 9.28, 17.1], [3.98, 9.28, 17.1], [2.65, 5.3, 17.35], [0.0, 7.95, 19.01], [2.65, 5.3, 19.11], [0.0, 7.95, 20.76], [3.98, 6.63, 21.02], [1.33, 6.63, 21.02], [1.33, 9.28, 21.02], [3.98, 9.28, 21.02], [2.65, 5.3, 21.27], [0.0, 7.95, 22.93], [2.65, 5.3, 23.03], [0.0, 7.95, 24.68], [3.98, 6.63, 24.94], [1.33, 6.63, 24.94], [1.33, 9.28, 24.94], [3.98, 9.28, 24.94], [2.65, 5.3, 25.18], [5.22, 7.93, 26.79], [2.68, 5.28, 26.99], [-0.0, 7.95, 28.51], [4.0, 6.65, 28.96], [1.3, 6.65, 28.82], [1.3, 9.26, 28.78], [4.0, 9.25, 28.93], [2.65, 5.31, 29.04], [2.47, 5.55, 30.86], [5.3, 13.26, 7.16], [0.01, 13.26, 8.84], [3.95, 11.9, 9.12], [1.35, 11.9, 9.12], [1.35, 14.61, 9.11], [3.94, 14.6, 9.11], [2.66, 10.61, 9.53], [5.3, 13.26, 11.17], [2.65, 10.6, 11.25], [0.0, 13.26, 12.92], [3.98, 11.93, 13.18], [1.33, 11.93, 13.18], [1.33, 14.58, 13.18], [3.98, 14.58, 13.18], [2.65, 10.6, 13.43], [0.0, 13.26, 15.09], [2.65, 10.6, 15.19], [0.0, 13.26, 16.84], [3.98, 11.93, 17.1], [1.33, 11.93, 17.1], [1.33, 14.58, 17.1], [3.98, 14.58, 17.1], [2.65, 10.6, 17.35], [0.0, 13.26, 19.01], [2.65, 10.6, 19.11], [0.0, 13.26, 20.76], [3.98, 11.93, 21.02], [1.33, 11.93, 21.02], [1.33, 14.58, 21.02], [3.98, 14.58, 21.02], [2.65, 10.6, 21.27], [0.0, 13.26, 22.93], [2.65, 10.6, 23.03], [0.0, 13.26, 24.68], [3.98, 11.93, 24.94], [1.33, 11.93, 24.94], [1.33, 14.58, 24.94], [3.98, 14.58, 24.94], [2.65, 10.61, 25.17], [0.03, 13.2, 26.87], [2.68, 10.64, 26.99], [-0.01, 13.26, 28.59], [4.02, 11.93, 29.1], [1.34, 11.95, 28.99], [1.27, 14.56, 29.07], [3.97, 14.54, 28.84], [2.65, 10.6, 29.01], [2.46, 10.31, 30.82], [2.99, 14.18, 43.23], [0.35, 14.18, 43.23], [4.32, 0.26, 43.31], [0.33, 0.2, 41.17], [3.0, 0.2, 41.17], [1.67, 14.11, 41.22], [2.98, 14.01, 39.09], [0.35, 14.01, 39.09], [4.32, 0.09, 39.11], [0.32, 0.01, 37.02], [2.98, 0.02, 37.05], [1.65, 13.93, 37.02], [2.95, 13.89, 34.98], [0.31, 13.82, 34.98], [4.3, 15.85, 34.96], [0.37, 15.81, 33.0], [3.03, 15.74, 32.91], [1.6, 13.78, 32.87], [2.99, 2.25, 43.23], [0.35, 2.25, 43.23], [4.32, 4.24, 43.31], [0.33, 4.18, 41.17], [3.0, 4.18, 41.17], [1.67, 2.18, 41.22], [2.98, 2.08, 39.09], [0.35, 2.08, 39.09], [4.32, 4.07, 39.11], [0.33, 4.01, 37.03], [3.0, 4.01, 37.0], [1.66, 2.01, 37.01], [2.96, 1.91, 34.96], [0.31, 1.96, 34.98], [4.31, 3.96, 34.95], [0.45, 4.01, 32.97], [3.1, 3.79, 32.92], [1.61, 1.93, 32.89], [2.99, 6.23, 43.23], [0.35, 6.23, 43.23], [4.32, 8.22, 43.31], [0.33, 8.15, 41.17], [3.0, 8.15, 41.17], [1.67, 6.16, 41.22], [2.98, 6.06, 39.09], [0.35, 6.05, 39.09], [4.32, 8.04, 39.11], [0.34, 7.96, 37.03], [3.02, 7.95, 36.97], [1.69, 5.99, 36.97], [2.96, 5.92, 34.79], [0.36, 5.95, 34.95], [4.33, 7.89, 34.89], [0.63, 7.89, 32.92], [3.28, 7.88, 32.77], [1.86, 5.89, 32.39], [2.99, 10.2, 43.23], [0.35, 10.2, 43.23], [4.32, 12.19, 43.31], [0.33, 12.13, 41.17], [3.0, 12.13, 41.17], [1.67, 10.14, 41.22], [2.98, 10.03, 39.09], [0.35, 10.03, 39.09], [4.32, 12.02, 39.11], [0.33, 11.92, 37.03], [3.0, 11.94, 37.01], [1.7, 9.94, 36.97], [2.96, 9.85, 34.83], [0.35, 9.85, 34.97], [4.31, 11.83, 34.97], [0.46, 11.71, 32.97], [3.11, 11.92, 32.95], [1.9, 9.86, 32.35]], "largest_force_eV_per_A": 0.051}, "notes_on_the_results": {"warnings": ["Alone, the slab of WO₃ carries a field, by which its bare levels were moved 0.13 eV.", "WO₃'s bare levels, and so the dipole, are those of its partly filled plane, and may be far from a real surface's. So may the line-up, where the crystals hardly bond.", "The Fermi level has reached r²SCAN's own conduction band, whose carriers hold it back, so the barriers are less sure. The edges are read just behind the relaxed atoms.", "A negative barrier's size isn't reliable, since the edges were corrected after the charge had settled, and the k-mesh misses the band's extremum. It means that there is little or no barrier, and that the other is about the gap."]}, "run_times": ["structure search with the learned potential PET-MAD and D3 (216 atoms): 639 s on 16 vCPUs (AMD EPYC).", "r²SCAN+rVV10 potentials and edges of a bulk crystal in our DFT code (8 atoms): 8 s on 16 vCPUs (Intel Xeon).", "HSE06 band edges of a bulk crystal in our DFT code (8 atoms): 5 s on 16 vCPUs (AMD EPYC).", "r²SCAN+rVV10 relaxation of a slab in our DFT code, 3 runs (72 to 216 atoms): 103 to 2,076 s each on 16 vCPUs (AMD EPYC).", "r²SCAN+rVV10 single point of a slab in our DFT code (216 atoms): 239 s on 60 vCPUs (Intel Xeon).", "r²SCAN+rVV10 single point of a slab in our DFT code, 2 runs (72 to 144 atoms): 71 to 102 s each on 16 vCPUs (AMD EPYC)."]}